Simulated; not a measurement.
{"formula": "Rb2CoTe3O12", "space_group": "R-3m", "property": "Bader charges", "method": {"name": "r²SCAN, with Bader's analysis of the density", "program": "our DFT code", "known_error": "In our tests on over 100 crystals, our DFT code's and VASP's mean charges of an element differed by 0.01 e in the median, and by about 0.3 e at most, in perchlorates, where our DFT code's match a calculation with all the electrons."}, "notes": ["Sites are numbered by element in the order of the structure's list, and are given only where an element's atoms differ by 0.05 e or more.", "A Bader charge is not an oxidation state: in a salt it's usually smaller, and in an alloy it also counts how the atoms share the space.", "Our own script averages the atoms' charges, and gives any maximum of the density on a bond between two like atoms of a non-metal or metalloid to those atoms.", "The values leave out spin–orbit coupling.", "The remaining notes are on the crystal's structure and ground state.", "r²SCAN can choose the wrong magnetic order, or give one to a crystal that really has none."], "caution": "The crystal's structure or ground state is in some doubt; see the notes after the results.", "structure": {"cell": {"a": 7.15, "c": 16.836}, "sites": [["Rb", "6c", 0, 0, 0.3694], ["Co", "3a", 0, 0, 0], ["Te", "9d", 0.5, 0, 0.5], ["O", "18h", 0.1277, 0.8723, 0.9414], ["O", "18h", 0.1314, 0.8686, 0.1957]], "relaxed_in": "r²SCAN", "starting_structure": "a guess, made by putting other elements into another crystal's structure, and relaxing or resizing it with learned potentials"}, "values": {"mean_charges_e": {"Rb": 0.91, "Co": 1.76, "Te": 3.46, "O": -1.16}, "charges_of_unlike_sites_e": {"O1": -1.09, "O2": -1.24}, "mean_basin_volumes_Å3": {"Rb": 26.2, "Co": 6.7, "Te": 8.5, "O": 13.7}}, "ground_state": {"method": "r²SCAN", "program": "our DFT code", "energy_above_hull_meV_per_atom": 0, "magnetic_order": "antiferromagnetic"}, "notes_on_the_results": {"notes": ["The remaining notes are on the crystal's structure and ground state.", "In its magnetic order, a distortion strains the crystal by up to 0.4% and shifts atoms by up to 0.02 Å, which is averaged out in the structure that is given.", "Without a U, the gap in r²SCAN of a compound with moments on an open d shell can be several times too narrow."]}, "run_times": {"this_property": ["Our DFT code, r²SCAN single point with Bader charges (36 atoms, 96 k-points, spin-polarised): 6.8 min on 4 vCPUs (Intel Xeon)."]}}